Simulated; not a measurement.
{"formula": "SrAlBi", "space_group": "Pnma", "property": "plasma frequency and Fermi velocity", "method": {"name": "r²SCAN+rVV10", "program": "The DFT code and BoltzTraP2 26.3.1", "known_error": "In our tests on 28 metals, its plasma frequencies missed the measured ones by 13% in the median and were mostly too high, most of all in the magnets Fe and FeSn, at 1.7 and 2.6 times the measured."}, "notes": ["BoltzTraP2 interpolated the bands from 4370 irreducible k-points. The sums over the Fermi surface are at 300 K, without spin–orbit coupling. The plasma frequency is Drude's, unscreened. All electrons are taken to have one mean free path λ, which isn't calculated. Correlations that make electrons heavier are left out."], "caution": "The crystal's structure or ground state is in some doubt; see the notes after the results.", "structure": {"cell": {"a": 8.229, "b": 4.892, "c": 9.462}, "sites": [["Sr", "4c", 0.1231, 0.25, 0.1758], ["Al", "4c", 0.4949, 0.25, 0.9371], ["Bi", "4c", 0.1622, 0.25, 0.8276]], "relaxed_in": "r²SCAN+rVV10", "starting_structure": "a guess, made by putting other elements into a known structure and scaling its cell"}, "values": {"plasma_frequency_eV": 1.5, "rms_fermi_velocity_1e5_m_per_s": 3.92, "resistivity_times_mean_free_path_1e-16_ohm_m2": 93.5, "lowest_plasma_frequency_eV": 1.17, "highest_plasma_frequency_eV": 1.92, "resistivity_times_mean_free_path_along_best_axis_1e-16_ohm_m2": 57.5, "resistivity_times_mean_free_path_along_worst_axis_1e-16_ohm_m2": 151}, "ground_state": {"method": "r²SCAN+rVV10", "program": "dft", "energy_above_hull_meV_per_atom": 111, "magnetic_order": "none"}, "notes_on_the_results": {"notes": ["The plasma frequency is 1.92 eV along b, 1.30 along c and 1.17 along a, with a root mean square of 1.50. On their own k-mesh, these sums have 0.18 states per eV and atom at the Fermi level.", "The resistivity times λ is 57.5 × 10⁻¹⁶ Ω m² along b, 124 along c and 151 along a, with a harmonic mean of 93.5.", "The remaining notes are on the crystal's structure and ground state.", "The ground state's bands, in r²SCAN+rVV10, touch or overlap only slightly, and that functional can close a real gap."]}, "run_times": {"this_property": ["r²SCAN+rVV10 single point with band energies, 13 runs (12 atoms, 128 k-points): from 8 s (bands at 45 k-points) to 81 s (bands at 1,666 k-points) on 16 vCPUs (AMD EPYC), summing to 6.7 min.", "BoltzTraP2, band interpolation and Boltzmann transport, 5 runs (12 atoms): from 2 s (5 bands, 45 irreducible k-points) to 12 s (6 bands, 1,666 irreducible k-points) on 4 vCPUs (Intel Xeon), summing to 23 s.", "BoltzTraP2, band interpolation and Boltzmann transport (12 atoms, 6 bands, 4,370 irreducible k-points): 84 s on 32 vCPUs (AMD EPYC).", "Together these used 2.6 vCPU-hours."]}}